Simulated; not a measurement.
{"material": "Fm-3m HfB₁₂(111) on P6₃/mmc K₃Bi(0001)", "family": "metals on semiconductors and insulators", "design": {"substrate": "K3Bi", "film": "HfB12", "fit": 1}, "method": "One abrupt interface between two stoichiometric slabs in vacuum, at 0 K, with the film strained to the substrate. Indices are on the axes of each space group's standard setting. Each crystal was relaxed beforehand in r²SCAN+rVV10 in VASP. The learned potential PET-MAD ranked its faces and endings, and with D3 chose the arrangement, and but for magnetic metals and some other magnets set the film's thinning and inner displacements and each slab's far face, which DFT holds as they are. r²SCAN+rVV10 in our DFT code (PAW, 480 eV, dipole correction) relaxed up to 6 Å on each side of the interface, and the same atoms of each slab alone, for up to three pairs of endings. The values are those of the pair with the highest work of separation less the cost of its two cuts, which is the potential's less what the bare slabs gain in DFT. That pair's bare film is then compared, by its shape, with a table, made once beforehand, of the substrates that this library's calculations relaxed for the same cut of its face. Here the most like of them lies clearly above the lowest in a cell that tiles this one, of those with no more paired anions. So the film is also started from that lowest slab, strained to fit, and relaxed and run in the same way as the search's. It ends 0.10 J/m² lower, so the work of separation, the film's bare levels and the dipole are that film's. Band edges are those of the unstrained bulk crystals in HSE06, plus any spin–orbit shift, lined up by the atoms' potentials in each slab's middle, and followed to the interface along any field there. The spin–orbit shifts of K₃Bi are HSE06's own, on that build. They're how far the whole zone's edges move, against the mean potential, when the coupling is turned on.", "check_against_measurements": {"summary": "The barriers were compared with published measurements on 249 pairs, whatever face was measured and with a pair's two barriers related by its measured gap, and were 0.45 eV off for electrons and 0.53 for holes (root mean square), with the largest misses on wide gaps. Their differences between two substrates under one metal beat predicting none, though for electrons only narrowly without the gaps of over 5 eV, but those between two metals on one substrate didn't: they were 0.44 eV off against 0.38, though 70% of those measured at 0.2 eV or more had the right sign. The works were compared with those of 62 pairs, mostly from liquid drops on ceramics or glass and then raised by 28% (the median by which the solid metals' calculated surface energies exceed their liquids' measured surface tensions), and were 0.76 J/m² too high on average, most of all on nitrides, SiC and diamond, and their differences were worse than predicting none (1.04 against 0.54 J/m²). The dipole is unchecked. Where two metals' barriers were calculated to differ by 0.65 eV or more, the measured difference was typically a third of that, so a ranking of metals is the calculation's, and may not hold in real contacts. The 25 electron barriers that were calculated at 0.6 eV or less, with 1.5 eV or more for holes, were 0.5 eV too low on average. About a fifth of the library was added after this comparison: most of its magnets, ordered alloys and semimetals, every crystal of over 24 atoms, and those with Pr, Nd or a noble gas. Eleven electron barriers with those metals, seven of them Cr's, were then 0.77 eV off, or 0.43 without Cr on BN, which was 2.2 eV too low. Three more were stopped unfinished.", "properties": {"electron barrier": {"bar": "missed, with an error in a change of substrate of 0.63 eV, against a bar of 0.40 and 1.31 for predicting no change", "least_change_taken_as_resolved": "0.65 eV"}, "hole barrier": {"bar": "missed, with an error in a change of substrate of 0.80 eV, against a bar of 0.40 and 1.71 for predicting no change", "least_change_taken_as_resolved": "0.8 eV"}}, "failed": {"a barrier's change between two metals on one substrate": "an error of 0.44 eV, against a bar of 0.40 and 0.38 for predicting no change", "work of separation": "an error in a change of 1.04 J/m², against a bar of 0.45 and 0.54 for predicting no change"}}, "known_limit": "Against measurements of liquid metals on crystals with a gap, this method's works of separation did worse than predicting no change. They are those of ideal, clean faces, and can be many times the measured ones, above all on diamond, SiC and nitrides.", "warnings": ["Nothing tests how far the two crystals would react in time, or whether this interface could be grown. Other faces, endings or oxygen contents can give very different values."], "caution": "Some of these results are doubtful; see the notes after them.", "substrate": {"formula": "K3Bi", "space_group": "P6_3/mmc", "lattice_lengths_A": [6.129, 6.129, 10.856], "face": "(0001)", "cells_in_the_ending": 1, "outer_planes_before_relaxing": "K, KBi at 1.8 Å", "on_the_relaxed_bare_face": "each element's outermost atom lies at a depth of 0.0 Å for K and 1.8 Å for Bi", "hse06_gap_eV": 0.06, "r2scan_rvv10_gap_without_spin_orbit_coupling_eV": 0.44, "spin_orbit_coupling_included": true, "bare_ionisation_energy_eV": 2.26, "bare_electron_affinity_eV": 2.2}, "film": {"formula": "HfB12", "space_group": "Fm-3m", "lattice_lengths_A": [7.364, 7.364, 7.364], "face": "(111)", "cells_in_the_ending": 1, "outer_planes_before_relaxing": "B₆, B₃ at 1.4 Å, Hf at 2.1 Å, B₃ at 2.8 Å", "on_the_relaxed_bare_face": "each element's outermost atom lies at a depth of 0.0 Å for B and 2.4 Å for Hf", "note": "The lattice lengths are the unstrained crystal's, and the bare levels the strained film's.", "bare_work_function_eV": null}, "fit": "4 cells of HfB₁₂(111) on 3 of K₃Bi(0001), with [1-10] along [1-100], in 97.6 Å² and 216 atoms; the film is strained by +1.9% and +1.9% in the plane and −0.3% along its normal", "values": {"electron_barrier_eV": null, "hole_barrier_eV": null, "work_of_separation_J_per_m2": null, "shortest_distance_across_A": 2.82, "interface_dipole_eV": null}, "standard_errors": {"electron_barrier_eV": null, "hole_barrier_eV": null, "interface_dipole_eV": null}, "definitions": {"electron_barrier_eV": "The substrate's conduction edge less the Fermi level.", "hole_barrier_eV": "The Fermi level less the substrate's valence edge.", "work_of_separation_J_per_m2": "The energy to part the interface into two relaxed slabs, with the film still strained.", "shortest_distance_across_A": "The shortest distance between an atom of the substrate and one of the film.", "interface_dipole_eV": "How far joining raises the film's levels against the substrate's, from where a common vacuum level puts them.", "standard_errors": "Rough allowances for tied endings, a field in a slab, charge in r²SCAN's bands or a semimetal's gap on the k-mesh. They aren't statistical, and leave out the method's own error."}, "search": ["K₃Bi ends, before relaxing and in one cell of its face, in K, KBi at 1.8 Å", "HfB₁₂ ends, before relaxing and in one cell of its face, in B₆, B₃ at 1.4 Å, Hf at 2.1 Å, B₃ at 2.8 Å"], "other_endings": null, "bonding": "shortest distance across 2.82 Å (B–K, the film's atom first); contacts within 1.17 times their covalent radii and 0.7 Å of both atoms' shortest: B–K 24.6 per nm² at 2.82–3.34 Å", "structure": {"cell_A": [[0.0, 10.615, 0.0], [-9.193, -5.308, 0.0], [0.0, 0.0, 53.76]], "symbols": "K K Bi K K K Bi K K K Bi K K K Bi K K K Bi K K K Bi K K K Bi K K K Bi K K K Bi K K K Bi K K K Bi K K K Bi K K K Bi K K K Bi K K K Bi K B B B Hf B B B B B B B B B B B B Hf B B B B B B B B B B B B Hf B B B B B B B B B B B B Hf B B B B B B B B B B B B Hf B B B B B B B B B B B B Hf B B B B B B B B B B B B Hf B B B B B B B B B B B B Hf B B B B B B B B B B B B Hf B B B B B B B B B B B B Hf B B B B B B B B B B B B Hf B B B B B B B B B B B B Hf B B B B B B B B B", "substrate_atoms": 60, "positions_from_the_learned_potential_A": [[-6.12, 3.54, 7.37], [-6.12, 0.0, 9.21], [-3.06, 1.77, 9.14], [-6.13, 3.54, 11.02], [-3.06, 1.77, 12.82], [-6.13, -0.0, 14.63], [-6.13, 3.54, 14.63], [-3.06, 1.77, 16.45], [-6.13, 3.54, 18.25], [-6.13, -0.0, 20.06], [-3.06, 1.77, 20.06], [-6.13, 3.54, 21.88], [-3.06, 1.77, 23.68], [-6.13, -0.0, 25.49], [-6.13, 3.54, 25.49], [-3.06, 1.77, 27.31], [-6.13, 3.54, 29.33], [-5.64, -0.44, 32.44], [-3.07, 1.72, 30.93], [-6.63, 3.01, 32.84], [-9.19, -1.77, 7.37], [-9.19, 5.31, 9.21], [-6.12, -3.53, 9.14], [-0.0, 3.54, 11.02], [-6.13, -3.54, 12.82], [0.0, 0.0, 14.63], [-0.0, 3.54, 14.63], [-6.13, -3.54, 16.45], [-0.0, 3.54, 18.25], [0.0, 0.0, 20.06], [-6.13, -3.54, 20.06], [-0.0, 3.54, 21.88], [-6.13, -3.54, 23.68], [0.0, 0.0, 25.49], [-0.0, 3.54, 25.49], [-6.13, -3.54, 27.31], [-9.18, -1.82, 29.35], [-0.03, 0.48, 32.6], [-6.15, 6.98, 30.84], [-0.02, 4.25, 32.85], [-3.06, 8.85, 7.37], [-3.06, 5.31, 9.21], [-9.19, 1.77, 9.14], [-3.07, -1.77, 11.02], [-0.0, 7.08, 12.82], [-3.06, 5.31, 14.63], [-3.06, 8.85, 14.63], [-0.0, 7.08, 16.45], [-3.06, 8.85, 18.25], [-3.06, 5.31, 20.06], [-0.0, 7.08, 20.06], [-3.06, 8.85, 21.88], [-0.0, 7.08, 23.68], [-3.06, 5.31, 25.49], [-3.06, 8.85, 25.49], [-0.0, 7.08, 27.31], [-3.06, 8.84, 29.32], [-3.64, 5.06, 32.62], [-9.14, 1.71, 30.64], [-2.4, 8.34, 32.79], [-2.51, 8.75, 46.38], [-2.51, 7.15, 46.39], [-1.12, 7.94, 46.39], [-5.11, -2.65, 45.5], [-3.07, -0.88, 45.17], [-3.07, 0.87, 45.17], [-4.59, -0.01, 45.17], [-0.54, 8.86, 43.7], [-2.02, -0.9, 43.7], [-0.54, 7.05, 43.7], [-2.02, 6.2, 43.7], [-3.58, -1.8, 43.7], [-3.58, 7.1, 43.7], [-4.09, 0.89, 42.26], [-4.09, -0.9, 42.26], [-2.54, -0.01, 42.26], [-2.05, 7.96, 41.59], [-4.59, 1.75, 40.92], [-4.59, -1.76, 40.92], [-1.55, -0.0, 40.91], [-2.08, 6.2, 39.47], [-3.55, 7.05, 39.47], [-2.07, -0.91, 39.47], [-3.55, -1.76, 39.47], [-5.11, 0.84, 39.47], [-5.11, -0.86, 39.47], [-1.11, 6.22, 38.01], [-1.03, 9.73, 38.03], [-4.13, 8.02, 38.02], [-3.53, -0.05, 37.51], [-1.73, 7.05, 36.64], [-1.44, 8.79, 36.67], [-3.09, 8.17, 36.69], [-3.71, -1.55, 35.34], [-5.17, -0.67, 35.45], [-3.63, 1.78, 35.05], [-5.16, 1.03, 35.12], [-2.16, 0.95, 35.46], [-2.17, -0.81, 35.39], [-2.51, 3.44, 46.38], [-2.51, 1.84, 46.39], [-1.12, 2.64, 46.39], [-5.11, 2.66, 45.5], [-3.07, 4.43, 45.17], [-3.07, 6.18, 45.17], [-4.59, 5.3, 45.17], [-0.54, 3.55, 43.7], [-2.02, 4.4, 43.7], [-0.54, 1.75, 43.7], [-2.02, 0.89, 43.7], [-3.58, 3.5, 43.7], [-3.58, 1.79, 43.7], [-4.09, 6.2, 42.26], [-4.09, 4.41, 42.26], [-2.54, 5.3, 42.26], [-2.05, 2.65, 41.59], [-4.59, 7.06, 40.92], [-4.59, 3.54, 40.92], [-1.55, 5.3, 40.91], [-2.08, 0.9, 39.47], [-3.55, 1.75, 39.47], [-2.07, 4.4, 39.47], [-3.55, 3.55, 39.47], [-5.11, 6.15, 39.47], [-5.11, 4.45, 39.47], [-0.94, 0.92, 38.02], [-1.07, 4.43, 38.01], [-4.0, 2.56, 38.0], [-3.5, 5.34, 37.42], [-1.3, 1.91, 36.67], [-1.8, 3.62, 36.66], [-2.99, 2.32, 36.61], [-3.42, 3.58, 35.36], [-4.91, 4.41, 35.33], [-3.52, 7.03, 35.41], [-5.05, 6.09, 35.43], [-2.05, 6.17, 35.12], [-1.98, 4.48, 35.18], [-7.1, 6.1, 46.38], [-7.1, 4.49, 46.39], [-5.71, 5.29, 46.39], [-0.51, 0.01, 45.5], [-7.66, -3.54, 45.17], [-7.67, -1.78, 45.17], [-9.19, -2.66, 45.17], [-5.13, 6.2, 43.7], [-6.62, -3.56, 43.7], [-5.13, 4.4, 43.7], [-6.61, 3.54, 43.7], [-8.18, -4.46, 43.7], [-8.18, 4.45, 43.7], [-8.69, -1.76, 42.26], [-8.69, -3.56, 42.26], [-7.14, -2.66, 42.26], [-6.64, 5.3, 41.59], [-9.19, -0.9, 40.92], [-9.19, -4.42, 40.92], [-6.15, -2.66, 40.91], [-6.67, 3.55, 39.47], [-8.15, 4.4, 39.47], [-6.67, -3.56, 39.47], [-8.15, -4.41, 39.47], [-0.51, 3.5, 39.47], [-0.51, 1.8, 39.47], [-5.48, 3.56, 38.02], [-5.69, 7.08, 38.01], [-8.63, 5.23, 38.02], [-8.15, -2.69, 37.5], [-5.87, 4.6, 36.72], [-6.4, 6.29, 36.63], [-7.58, 5.01, 36.67], [-7.99, -4.39, 35.39], [-0.26, 1.79, 35.34], [-8.07, -0.92, 35.54], [-0.43, 3.46, 35.54], [-6.66, -1.81, 35.15], [-6.53, -3.5, 35.08], [-7.1, 0.79, 46.38], [-7.1, -0.82, 46.39], [-5.71, -0.02, 46.39], [-0.51, 5.31, 45.5], [-7.66, 1.77, 45.17], [-7.67, 3.53, 45.17], [-9.19, 2.65, 45.17], [-5.13, 0.89, 43.7], [-6.62, 1.75, 43.7], [-5.13, -0.91, 43.7], [-6.61, -1.76, 43.7], [-8.18, 0.85, 43.7], [-8.18, -0.86, 43.7], [-8.69, 3.54, 42.26], [-8.69, 1.75, 42.26], [-7.14, 2.65, 42.26], [-6.64, -0.01, 41.59], [-9.19, 4.4, 40.92], [-9.19, 0.89, 40.92], [-6.15, 2.65, 40.91], [-6.67, -1.76, 39.47], [-8.15, -0.91, 39.47], [-6.67, 1.75, 39.47], [-8.15, 0.89, 39.47], [-0.51, 8.81, 39.47], [-0.51, 7.1, 39.47], [-5.72, -1.75, 38.01], [-5.56, 1.71, 38.01], [-8.7, 0.08, 38.01], [-8.43, 2.67, 37.38], [-6.46, -0.97, 36.65], [-5.87, 0.68, 36.66], [-7.62, 0.35, 36.69], [-8.28, 1.01, 35.27], [-0.56, 7.18, 35.2], [-8.22, 4.38, 35.19], [-0.53, 8.93, 35.15], [-6.75, 3.58, 35.61], [-6.76, 1.79, 35.58]], "relaxed_positions_A": [[-6.12, 3.54, 7.37], [-6.12, 0.0, 9.21], [-3.06, 1.77, 9.14], [-6.13, 3.54, 11.02], [-3.06, 1.77, 12.82], [-6.13, 0.0, 14.63], [-6.13, 3.54, 14.63], [-3.06, 1.77, 16.45], [-6.13, 3.54, 18.25], [-6.13, 0.0, 20.06], [-3.06, 1.77, 20.06], [-6.13, 3.54, 21.88], [-3.06, 1.77, 23.68], [-6.13, 0.0, 25.49], [-6.13, 3.54, 25.49], [-3.06, 1.77, 27.31], [-6.13, 3.56, 29.23], [-5.65, -0.3, 32.35], [-3.1, 1.82, 30.89], [-6.64, 3.11, 32.82], [-9.19, -1.77, 7.37], [-9.19, 5.31, 9.21], [-6.12, -3.53, 9.14], [-0.0, 3.54, 11.02], [-6.13, -3.54, 12.82], [0.0, 0.0, 14.63], [0.0, 3.54, 14.63], [-6.13, -3.54, 16.45], [0.0, 3.54, 18.25], [0.0, 0.0, 20.06], [-6.13, -3.54, 20.06], [0.0, 3.54, 21.88], [-6.13, -3.54, 23.68], [0.0, 0.0, 25.49], [0.0, 3.54, 25.49], [-6.13, -3.54, 27.31], [-9.2, -1.8, 29.22], [-0.13, 0.47, 32.6], [-6.18, 7.03, 30.94], [-0.01, 4.14, 32.76], [-3.06, 8.85, 7.37], [-3.06, 5.31, 9.21], [-9.19, 1.77, 9.14], [-3.07, -1.77, 11.02], [0.0, 7.08, 12.82], [-3.06, 5.31, 14.63], [-3.06, 8.85, 14.63], [0.0, 7.08, 16.45], [-3.06, 8.85, 18.25], [-3.06, 5.31, 20.06], [0.0, 7.08, 20.06], [-3.06, 8.85, 21.88], [0.0, 7.08, 23.68], [-3.06, 5.31, 25.49], [-3.06, 8.85, 25.49], [0.0, 7.08, 27.31], [-3.04, 8.84, 29.22], [-3.61, 5.05, 32.62], [-9.08, 1.69, 30.68], [-2.44, 8.3, 32.73], [-2.51, 8.75, 46.4], [-2.51, 7.14, 46.42], [-1.12, 7.94, 46.41], [-5.12, -2.65, 45.52], [-3.07, -0.89, 45.2], [-3.07, 0.87, 45.2], [-4.6, -0.01, 45.2], [-0.54, 8.85, 43.73], [-2.02, -0.91, 43.73], [-0.54, 7.05, 43.73], [-2.02, 6.19, 43.73], [-3.58, -1.81, 43.73], [-3.58, 7.1, 43.73], [-4.1, 0.89, 42.28], [-4.1, -0.91, 42.29], [-2.55, -0.01, 42.29], [-2.05, 7.95, 41.62], [-4.6, 1.74, 40.94], [-4.6, -1.77, 40.94], [-1.55, -0.01, 40.94], [-2.08, 6.2, 39.5], [-3.55, 7.05, 39.5], [-2.08, -0.91, 39.5], [-3.55, -1.76, 39.5], [-5.11, 0.84, 39.5], [-5.11, -0.86, 39.5], [-1.09, 6.24, 38.02], [-1.05, 9.7, 38.04], [-4.16, 7.97, 38.07], [-3.38, -0.09, 37.46], [-1.61, 7.09, 36.62], [-1.57, 8.88, 36.65], [-3.13, 8.0, 36.74], [-3.6, -1.54, 35.41], [-5.1, -0.63, 35.52], [-3.61, 1.87, 35.0], [-5.13, 1.08, 35.14], [-2.13, 1.01, 35.35], [-2.12, -0.72, 35.26], [-2.51, 3.44, 46.4], [-2.51, 1.83, 46.42], [-1.12, 2.63, 46.41], [-5.12, 2.66, 45.52], [-3.07, 4.42, 45.2], [-3.07, 6.18, 45.2], [-4.6, 5.3, 45.2], [-0.54, 3.54, 43.73], [-2.02, 4.4, 43.73], [-0.54, 1.74, 43.73], [-2.02, 0.89, 43.73], [-3.58, 3.5, 43.73], [-3.58, 1.79, 43.73], [-4.1, 6.19, 42.28], [-4.1, 4.4, 42.29], [-2.55, 5.3, 42.29], [-2.05, 2.64, 41.62], [-4.6, 7.05, 40.94], [-4.6, 3.54, 40.94], [-1.55, 5.3, 40.94], [-2.08, 0.89, 39.5], [-3.55, 1.74, 39.5], [-2.08, 4.4, 39.5], [-3.55, 3.54, 39.5], [-5.11, 6.15, 39.5], [-5.11, 4.44, 39.5], [-0.96, 0.89, 38.07], [-1.07, 4.43, 38.02], [-4.01, 2.52, 38.03], [-3.48, 5.51, 37.36], [-1.38, 1.82, 36.71], [-1.78, 3.59, 36.67], [-3.02, 2.34, 36.61], [-3.4, 3.65, 35.45], [-4.87, 4.5, 35.39], [-3.53, 7.06, 35.31], [-5.0, 6.16, 35.25], [-2.02, 6.22, 35.09], [-1.92, 4.53, 35.22], [-7.11, 6.09, 46.4], [-7.11, 4.49, 46.42], [-5.72, 5.29, 46.41], [-0.52, 0.0, 45.52], [-7.67, -3.54, 45.2], [-7.67, -1.79, 45.2], [-9.19, -2.66, 45.2], [-5.14, 6.2, 43.73], [-6.62, -3.56, 43.73], [-5.14, 4.4, 43.73], [-6.62, 3.54, 43.73], [-8.18, -4.46, 43.73], [-8.18, 4.44, 43.73], [-8.69, -1.77, 42.28], [-8.69, -3.56, 42.29], [-7.14, -2.66, 42.29], [-6.65, 5.3, 41.62], [-9.19, -0.91, 40.94], [-9.19, -4.42, 40.94], [-6.15, -2.66, 40.94], [-6.68, 3.54, 39.5], [-8.15, 4.4, 39.5], [-6.68, -3.57, 39.5], [-8.15, -4.42, 39.5], [-0.52, 3.49, 39.5], [-0.52, 1.79, 39.5], [-5.5, 3.53, 38.08], [-5.71, 7.05, 38.01], [-8.64, 5.21, 38.05], [-8.22, -2.71, 37.52], [-5.92, 4.51, 36.77], [-6.35, 6.27, 36.59], [-7.59, 5.04, 36.68], [-7.98, -4.34, 35.46], [-0.25, 1.87, 35.39], [-8.03, -0.89, 35.54], [-0.36, 3.54, 35.49], [-6.58, -1.75, 35.12], [-6.48, -3.45, 35.06], [-7.11, 0.79, 46.4], [-7.11, -0.82, 46.42], [-5.72, -0.02, 46.41], [-0.52, 5.31, 45.52], [-7.67, 1.77, 45.2], [-7.67, 3.52, 45.2], [-9.19, 2.64, 45.2], [-5.14, 0.89, 43.73], [-6.62, 1.74, 43.73], [-5.14, -0.91, 43.73], [-6.62, -1.77, 43.73], [-8.18, 0.85, 43.73], [-8.18, -0.87, 43.73], [-8.69, 3.54, 42.28], [-8.69, 1.75, 42.29], [-7.14, 2.64, 42.29], [-6.65, -0.01, 41.62], [-9.19, 4.4, 40.94], [-9.19, 0.89, 40.94], [-6.15, 2.65, 40.94], [-6.68, -1.76, 39.5], [-8.15, -0.91, 39.5], [-6.68, 1.74, 39.5], [-8.15, 0.89, 39.5], [-0.52, 8.8, 39.5], [-0.52, 7.1, 39.5], [-5.77, -1.79, 38.04], [-5.56, 1.69, 38.05], [-8.7, 0.11, 38.02], [-8.42, 2.71, 37.41], [-6.44, -0.96, 36.66], [-5.86, 0.7, 36.68], [-7.6, 0.37, 36.68], [-8.25, 1.02, 35.21], [-0.52, 7.21, 35.11], [-8.22, 4.43, 35.19], [-0.54, 8.95, 35.13], [-6.81, 3.59, 35.6], [-6.77, 1.8, 35.59]], "largest_force_eV_per_A": 0.05}, "notes_on_the_results": {"warnings": ["Spin–orbit coupling may close or invert K₃Bi's gap, so its edges may be out by a few tenths of an eV.", "The joined cell has rearranged, moving an atom of K in K₃Bi by 1.8 Å, and another search could end elsewhere.", "Alone, the slab of HfB₁₂ has rearranged, moving an atom of B by 1.5 Å. Its bare levels are that slab's, and the work is measured against it.", "The joined cell is the search's own, and wasn't started again from the lower bare film, so it may not be the lowest. A lower one would have a higher work, and could have another line-up and dipole.", "The comparison with measurements had each search's own bare slabs and joined cell, so it doesn't test a work that is found this way.", "The comparison with measurements had no search of the whole zone, and took every spin–orbit shift from r²SCAN, so it doesn't test how the edges of K₃Bi are found here."], "why_null": "Values of bare_work_function_eV, work_of_separation_J_per_m2, interface_dipole_eV, electron_barrier_eV, hole_barrier_eV and other_endings that aren't known to be sound are left out."}, "run_times": ["structure search with the learned potential PET-MAD and D3 (216 atoms): 502 s on 16 vCPUs (Intel Xeon).", "r²SCAN+rVV10 potentials and edges of a bulk crystal in our DFT code (8 atoms): 8 s on 16 vCPUs (AMD EPYC).", "HSE06 band edges of a bulk crystal in our DFT code (8 atoms): 17 s on 16 vCPUs (AMD EPYC).", "r²SCAN+rVV10 relaxation of a slab in our DFT code, 5 runs (60 to 216 atoms): 38 to 3,346 s each on 16 vCPUs (Intel Xeon).", "r²SCAN+rVV10 single point of a slab in our DFT code, 2 runs (216 atoms): 491 to 548 s each on 60 vCPUs (Intel Xeon).", "r²SCAN+rVV10 single point of a slab in our DFT code, 3 runs (60 to 156 atoms): 87 to 165 s each on 16 vCPUs (Intel Xeon).", "r²SCAN+rVV10 relaxation of the film that starts from the table's slab in our DFT code (156 atoms): 165 s on 16 vCPUs (Intel Xeon).", "r²SCAN+rVV10 single point of the film that starts from the table's slab in our DFT code (156 atoms): 158 s on 16 vCPUs (Intel Xeon).", "HSE06 band edges of K₃Bi, at listed points and over the zone, in our DFT code (8 atoms): 13 s on 16 vCPUs (Intel Xeon).", "HSE06 band edges of K₃Bi over the zone, without and with spin–orbit coupling, each started from r²SCAN, in our DFT code (8 atoms): 55 s on 16 vCPUs (Intel Xeon)."]}